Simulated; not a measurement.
{"reaction": "MoCl5 + GeH4 → MoHCl4 + GeH3Cl", "what": "Exchange of ligands in the gas: Cl on Mo changes places with H on the Ge of GeH4.", "about": "One reaction of two uncharged molecules in the gas. The first is a precursor for atomic layer or chemical vapour deposition, a fragment of one or the product of its earlier exchanges, and the other a co-reactant, etchant, by-product or radical that it may meet. Such reactions run where doses overlap, and are only analogues of those on a surface. The reaction was listed by rule, so the same pair may react faster in another way, and its molecules may never have been made. Each is taken as a monomer, though some, such as BH3 and many of Al's, dimerise. Formulas show which atoms are joined, and no multiple bonds.", "method": {"program": "PySCF 2.15.1, in Gaussian basis sets with density fitting. Elements beyond Kr have scalar-relativistic core potentials, and lighter ones no relativity.", "search": "The learned potential OrbMol-v2 searched each molecule's shapes, conformers and spins. It sought the path from random guesses with the bonds half made, and by drawing the free molecules together, and followed each saddle down on both sides. Isomers of one complex are taken to interconvert freely.", "structures": "The lowest few forms of each molecule and the lowest path's saddles were relaxed in ωB97X-D3(BJ), in def2-TZVP with def2-SVP on C and H. So were that path's intermediates, and the reactants' complex and the deepest one where the potential binds them by over 34 kJ/mol, in one whole spin. That functional also gave the harmonic vibrations (by finite differences), the dipoles, the Mayer bond orders and the Hirshfeld charges, whose free atoms are spherical, spin-restricted Hartree–Fock ones.", "energies": "Single points on those structures in def2-TZVPD, with no counterpoise correction. ωB97M-V is the main method, and each molecule has the spin that is lowest in it. Open shells are unrestricted, and so is a singlet saddle, pair's complex or molecule with a partly filled d shell, where ωB97X-D3(BJ) finds that lower. Those states were tested for stability only in that functional, from which the others start. The d⁰ molecules of Cr, Ru and Os were tested too, unless a doubt says otherwise, but are taken as open shells only where all four functionals prefer that by 8 kJ/mol or more, since exact exchange favours it. Other singlet molecules are restricted and untested. r²SCAN has no exact exchange, and usually puts barriers too low. Spin–orbit coupling is left out, but for the levels of free O, OH and halogen atoms, which are from separate first-order PBE0 runs in our DFT code.", "CCSD(T)": "On restricted Hartree–Fock orbitals with a frozen core, in def2-TZVPP, plus MP2's change on going to def2-QZVPP. It isn't extrapolated to a complete basis. Transition metals' outer s and p shells, and the d shells of Ga to Br and In to I, are correlated in these valence bases with no counterpoise correction, which overbinds their saddles and complexes (by up to 26 kJ/mol, or 39%, in a few tests in MP2).", "thermal_terms": "Ideal gases at 1 bar, of rigid rotors with unscaled harmonic vibrations, each in one conformer. The entropy of modes under about 100 cm⁻¹ is damped by Grimme's formula. All the methods share these terms.", "rates": "Transition-state theory from the free reactants over each saddle, with Eckart's tunnelling. That is in series with their meeting, as hard spheres 5 Å across, and with the products' parting, by detailed balance with such a meeting (or for a single product, with its falling apart at kT/h). They're forward rates, in the limit of high pressure, with any complex in a steady state. An error of 10 kJ/mol changes one eightfold at 300 °C. The shared entropies' error can be tenfold too, and isn't in the spread."}, "known_errors": ["Against measurements on small molecules, ωB97M-V missed three of our five marks. Its reaction enthalpies are off by 7 kJ/mol on average (8%) in 27 cases with no transition metal, which passed, and by 20 (24%) in 14 with one, which missed. Its 16 rates of abstraction are off threefold on average, which passed. Its 12 other rates are off twentyfold, and their changes between like cases by 106%, which missed. The worst are its only two of transition metals: Ti(NMe2)4 with NH3 is ten million times too slow, for no known reason, and Fe(CO)4 with H2, which changes spin, 20,000 times too fast. Its 20 activation energies are off by 7 kJ/mol (42%), which missed. In that order CCSD(T), which lacks that Ti case, is off by 6%, 16%, elevenfold, eightfold and 21%. Four more cases have no calculated rate. Nearly all the rates are of silanes and germanes, and none is of Mo, W, Ru, Rh or Ir, nor of an exchange between centres, a silylation, an addition to an oxo or a transfer of O.", "In 47 random cases with a rate, most of them small, a separate search from other random starts gave one over ten times higher in 1 (2%), by 300,000 times, and over ten times lower in 2.", "DFT refines only the potential's lowest saddle for a stage, unless that fails. "], "molecules": {"MoCl5": {"spin": "doublet", "reacting_bonds": ["Mo–Cl 2.28 Å, order 1.13"], "charges_e": ["Mo +0.65"], "dipole_D": 1.23, "symmetry_number": 2}, "GeH4": {"spin": "singlet", "reacting_bonds": ["Ge–H 1.53 Å, order 0.96"], "charges_e": ["Ge +0.24"], "dipole_D": 0.0, "symmetry_number": 12}, "MoHCl4": {"spin": "doublet", "reacting_bonds": ["Mo–H 1.64 Å, order 0.92"], "charges_e": ["Mo +0.61"], "dipole_D": 0.03, "symmetry_number": 2}, "GeH3Cl": {"spin": "singlet", "reacting_bonds": ["Ge–Cl 2.15 Å, order 1.01"], "charges_e": ["Ge +0.33"], "dipole_D": 2.04, "symmetry_number": 3}}, "reaction_enthalpy_at_298_K_kJ_mol": {"ωB97M-V": -19.7, "PW6B95-D3(BJ)": -5.7, "PBE0-D3(BJ)": -8.5, "r²SCAN-D4": 5.2, "CCSD(T)": -7.3, "range": "24.9 kJ/mol, 268% of their mean size", "signs": "differ"}, "of_which_zero_point_kJ_mol": 3.4, "reaction_entropy_at_298_K_J_mol_K": 28.1, "ωB97M-V_reaction_free_energy_at_1_bar_kJ_mol": {"100 °C": -30.1, "200 °C": -32.6, "300 °C": -35.1, "400 °C": -37.5}, "paths": [{"whole_spin": "doublet", "tries": 192, "path": "The lowest found. A lower one may exist.", "stages": [{"saddle_between": "the reactants' complex and the products' complex, by descents in DFT", "imaginary_mode_cm-1": "193i", "enthalpy_over_the_free_reactants_at_298_K_kJ_mol": {"ωB97M-V": 61.4, "PW6B95-D3(BJ)": 58.0, "PBE0-D3(BJ)": 58.1, "r²SCAN-D4": 69.1, "CCSD(T)": 63.2, "range": "11.1 kJ/mol, 18% of their mean size", "signs": "agree"}, "of_which_zero_point_kJ_mol": 6.8, "entropy_at_298_K_J_mol_K": -148.7, "parting": ["Mo–Cl 2.48 Å, order 0.71", "Ge–H 1.77 Å, order 0.31"], "forming": ["Mo–H 1.74 Å, order 0.58", "Ge–Cl 2.54 Å, order 0.40"], "other_bonds_between_the_two": ["Mo–Ge 3.16 Å, order 0.21"], "charge_on_the_first_reactants_atoms_e": -0.13, "spin_on_them": 1.01, "structure_Å": "Mo 0.00 0.00 0.00; Cl 0.41 2.39 0.52; Cl -0.51 0.57 -2.17; Cl 2.21 -0.08 -0.05; Cl -0.77 -2.05 -0.46; Cl -0.55 -0.34 2.17; Ge -2.01 2.43 -0.26; H -2.42 2.92 1.13; H -1.50 3.48 -1.24; H -1.53 0.80 0.23; H -3.15 1.64 -0.93"}]}], "rates": {"°C": [100, 200, 300, 400], "log10_rate_constant_cm3_per_molecule_and_s": {"ωB97M-V": [-22.8, -20.8, -19.5, -18.6], "PW6B95-D3(BJ)": [-22.3, -20.5, -19.2, -18.3], "PBE0-D3(BJ)": [-22.4, -20.5, -19.2, -18.3], "r²SCAN-D4": [-23.9, -21.7, -20.2, -19.2], "CCSD(T)": [-23.1, -21.1, -19.7, -18.7], "range": [1.6, 1.2, 1.0, 0.9]}, "ωB97M-V_log10_chance_per_collision": [-13.3, -11.4, -10.1, -9.2], "ωB97M-V_limited_at_300_°C_by": "a saddle", "ωB97M-V_tunnelling_factor_at_the_highest_saddle": [1.0, 1.0, 1.0, 1.0]}, "run_times": ["search over shapes, conformers and spins, with the learned potential OrbMol-v2, 4 runs (5 to 6 atoms): 10 to 19 s each on 4 vCPUs (AMD EPYC, Intel Xeon).", "ωB97X-D3(BJ) relaxations and vibrations, and single points in four functionals, in PySCF, 2 runs (6 atoms): 811 to 1,621 s each on 16 vCPUs (AMD EPYC).", "ωB97X-D3(BJ) relaxations and vibrations, and single points in four functionals, in PySCF, 2 runs (5 atoms): 24 to 82 s each on 4 vCPUs (AMD EPYC).", "search for a reaction's path, with the learned potential OrbMol-v2, 2 runs (11 atoms): 322 to 500 s each on 16 vCPUs (AMD EPYC).", "ωB97X-D3(BJ) saddle search and vibrations, and single points in four functionals, in PySCF (11 atoms): 3,671 s on 16 vCPUs (AMD EPYC).", "CCSD(T) in PySCF, with no result as it passed its time limit: 24,004 s on 32 vCPUs (Intel Xeon).", "CCSD(T) in a triple-zeta basis, and MP2 in that and a quadruple-zeta one, in PySCF (11 atoms): 15,589 s on 60 vCPUs (Intel Xeon).", "CCSD(T) in a triple-zeta basis, and MP2 in that and a quadruple-zeta one, in PySCF, 2 runs (6 atoms): 1,806 to 2,445 s each on 16 vCPUs (AMD EPYC).", "CCSD(T) in a triple-zeta basis, and MP2 in that and a quadruple-zeta one, in PySCF, 2 runs (5 atoms): 41 to 44 s each on 4 vCPUs (AMD EPYC)."]}